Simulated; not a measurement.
{"material": "P4₁2₁2 Ti₅Si₄(100) on P2₁/c TaON(11-1)", "family": "metals on semiconductors and insulators", "design": {"substrate": "TaON", "film": "Ti5Si4", "fit": 1}, "method": "One abrupt interface between two stoichiometric slabs in vacuum, at 0 K, with the film strained to the substrate. Indices are on the axes of each space group's standard setting. Each crystal was relaxed beforehand in r²SCAN+rVV10 in VASP. The learned potential PET-MAD ranked its faces and endings, and with D3 chose the arrangement, and but for magnetic metals and some other magnets set the film's thinning and inner displacements and each slab's far face, which DFT holds as they are. r²SCAN+rVV10 in our DFT code (PAW, 480 eV, dipole correction) relaxed up to 6 Å on each side of the interface, and the same atoms of each slab alone, for up to three pairs of endings. The values are those of the pair with the highest work of separation less the cost of its two cuts, which is the potential's less what the bare slabs gain in DFT. Band edges are those of the unstrained bulk crystals in HSE06, plus any spin–orbit shift from r²SCAN in VASP, lined up by the atoms' potentials in each slab's middle, and followed to the interface along any field there.", "check_against_measurements": {"summary": "The barriers were compared with published measurements on 249 pairs, whatever face was measured and with a pair's two barriers related by its measured gap, and were 0.45 eV off for electrons and 0.53 for holes (root mean square), with the largest misses on wide gaps. Their differences between two substrates under one metal beat predicting none, though for electrons only narrowly without the gaps of over 5 eV, but those between two metals on one substrate didn't: they were 0.44 eV off against 0.38, though 70% of those measured at 0.2 eV or more had the right sign. The works were compared with those of 62 pairs, mostly from liquid drops on ceramics or glass and then raised by 28% (the median by which the solid metals' calculated surface energies exceed their liquids' measured surface tensions), and were 0.76 J/m² too high on average, most of all on nitrides, SiC and diamond, and their differences were worse than predicting none (1.04 against 0.54 J/m²). The dipole is unchecked. Where two metals' barriers were calculated to differ by 0.65 eV or more, the measured difference was typically a third of that, so a ranking of metals is the calculation's, and may not hold in real contacts. The 25 electron barriers that were calculated at 0.6 eV or less, with 1.5 eV or more for holes, were 0.5 eV too low on average. About a fifth of the library was added after this comparison: most of its magnets, ordered alloys and semimetals, every crystal of over 24 atoms, and those with Pr, Nd or a noble gas. Eleven electron barriers with those metals, seven of them Cr's, were then 0.77 eV off, or 0.43 without Cr on BN, which was 2.2 eV too low. Three more were stopped unfinished.", "properties": {"electron barrier": {"bar": "missed, with an error in a change of substrate of 0.63 eV, against a bar of 0.40 and 1.31 for predicting no change", "least_change_taken_as_resolved": "0.65 eV"}, "hole barrier": {"bar": "missed, with an error in a change of substrate of 0.80 eV, against a bar of 0.40 and 1.71 for predicting no change", "least_change_taken_as_resolved": "0.8 eV"}}, "failed": {"a barrier's change between two metals on one substrate": "an error of 0.44 eV, against a bar of 0.40 and 0.38 for predicting no change", "work of separation": "an error in a change of 1.04 J/m², against a bar of 0.45 and 0.54 for predicting no change"}}, "known_limit": "Against measurements of liquid metals on crystals with a gap, this method's works of separation did worse than predicting no change. They are those of ideal, clean faces, and can be many times the measured ones, above all on diamond, SiC and nitrides.", "warnings": ["Only those faces of Ti₅Si₄ that have small cells were tried, so it may have one of lower energy.", "Nothing tests how far the two crystals would react in time, or whether this interface could be grown. Other faces, endings or oxygen contents can give very different values."], "substrate": {"formula": "TaON", "space_group": "P2_1/c", "lattice_lengths_A": [4.957, 5.031, 5.174], "face": "(11-1)", "cells_in_the_ending": 1, "outer_planes_before_relaxing": "O, N₂ at 0.4 Å, Ta₂O at 1.0 Å, Ta₂O at 1.4 Å", "on_the_relaxed_bare_face": "each element's outermost atom lies at a depth of 0.0 Å for O, 0.3 Å for N and 0.8 Å for Ta", "hse06_gap_eV": 3.08, "r2scan_rvv10_gap_without_spin_orbit_coupling_eV": 2.31, "spin_orbit_coupling_included": true, "bare_ionisation_energy_eV": 7.29, "bare_electron_affinity_eV": 4.21}, "film": {"formula": "Ti5Si4", "space_group": "P4_12_12", "lattice_lengths_A": [6.679, 6.679, 12.144], "face": "(100)", "cells_in_the_ending": 1, "outer_planes_before_relaxing": "Ti₂Si, Ti₂Si at 0.4 Å, Ti₃Si at 1.3 Å, Si₂ at 1.7 Å", "on_the_relaxed_bare_face": "each element's outermost atom lies at a depth of 0.0 Å for Si and 0.3 Å for Ti", "note": "The lattice lengths are the unstrained crystal's, and the bare levels the strained film's.", "bare_work_function_eV": 3.85}, "fit": "1 cell of Ti₅Si₄(100) on 2 of TaON(11-1), with [010] along [101], in 83.0 Å² and 216 atoms; the film is strained by +4.8% and −2.3% in the plane and −0.3% along its normal", "values": {"electron_barrier_eV": 0.61, "hole_barrier_eV": 2.47, "work_of_separation_J_per_m2": 2.69, "shortest_distance_across_A": 1.87, "interface_dipole_eV": -0.96}, "standard_errors": {}, "definitions": {"electron_barrier_eV": "The substrate's conduction edge less the Fermi level.", "hole_barrier_eV": "The Fermi level less the substrate's valence edge.", "work_of_separation_J_per_m2": "The energy to part the interface into two relaxed slabs, with the film still strained.", "shortest_distance_across_A": "The shortest distance between an atom of the substrate and one of the film.", "interface_dipole_eV": "How far joining raises the film's levels against the substrate's, from where a common vacuum level puts them."}, "search": ["the learned potential PET-MAD, with D3's dispersion, relaxed 48 placings of 3 pairs of endings, and has a work of separation of 2.79 J/m² for this one", "TaON ends, before relaxing and in one cell of its face, in O, N₂ at 0.4 Å, Ta₂O at 1.0 Å, Ta₂O at 1.4 Å", "Ti₅Si₄ ends, before relaxing and in one cell of its face, in Ti₂Si, Ti₂Si at 0.4 Å, Ti₃Si at 1.3 Å, Si₂ at 1.7 Å", "Ti₅Si₄ is chiral, and the search may have laid it in either hand"], "other_endings": ["in the same DFT with Ti₅Si₄ ending in Si, Ti₂ at 0.3 Å, Ti₃Si at 1.3 Å, Si₂ at 1.7 Å (the cut goes through a plane of Ti₄Si, and leaves it partly filled, with Ti₂), which ranks 0.51 J/m² behind: electron barrier 0.37 eV, hole barrier 2.71 eV, dipole −0.30 eV and work of separation 2.03 J/m², with a bare work function of 4.28 eV for Ti₅Si₄ and Si–O nearest across (its joined cell's furthest atom, of Ti, moved 0.44 Å)", "in the same DFT with Ti₅Si₄ ending in Ti₃Si, Si₂ at 0.4 Å, TiSi₂ at 1.1 Å, Ti₂Si at 1.4 Å, which ranks 0.59 J/m² behind: electron barrier 0.36 eV, hole barrier 2.72 eV, dipole −0.76 eV and work of separation 2.09 J/m², with a bare work function of 3.80 eV for Ti₅Si₄ and Si–N nearest across (its joined cell's furthest atom, of Ti, moved 0.63 Å)"], "bonding": "shortest distance across 1.87 Å (Si–O, the film's atom first); contacts within 1.17 times their covalent radii and 0.7 Å of both atoms' shortest: Si–O 1.2 per nm² at 1.87 Å, Ti–N 4.8 per nm² at 2.00–2.25 Å, Ti–O 7.2 per nm² at 2.04–2.25 Å, Ti–Ta 1.2 per nm² at 2.76 Å, Si–Ta 2.4 per nm² at 2.93–3.04 Å", "structure": {"cell_A": [[6.544, 0.0, 0.0], [-0.336, 12.689, 0.0], [0.0, 0.0, 44.8]], "symbols": "O N N Ta O Ta Ta O Ta N N O O N N Ta O Ta Ta O Ta N N O O N N Ta O Ta Ta O Ta N N O O N N Ta O Ta Ta O Ta N N O O N N Ta O Ta Ta O Ta N N O O N N Ta O Ta Ta O Ta N N O O N N Ta O Ta Ta O Ta N N O O N N Ta O Ta Ta O Ta N N O O N N Ta O Ta Ta O Ta N N O O N N Ta O Ta Ta O Ta N N O O N N Ta O Ta Ta O Ta N N O O N N Ta O Ta Ta O Ta N N O Si Ti Ti Ti Si Si Si Si Ti Ti Ti Si Si Ti Ti Ti Ti Si Si Ti Ti Ti Si Si Si Si Ti Ti Ti Si Si Ti Ti Ti Ti Si Si Ti Ti Ti Si Si Si Si Ti Ti Ti Si Si Ti Ti Ti Ti Si Si Ti Ti Ti Si Si Si Si Ti Ti Ti Si Si Ti Ti Ti Ti Si", "substrate_atoms": 144, "positions_from_the_learned_potential_A": [[4.09, 2.14, 6.92], [1.19, 1.32, 7.22], [5.75, 4.39, 7.27], [5.87, 2.36, 7.69], [5.66, 0.14, 7.68], [4.27, 5.79, 7.93], [0.93, 5.06, 8.24], [2.9, 4.21, 7.97], [2.66, 2.19, 8.27], [3.01, 0.14, 8.7], [0.81, 3.15, 8.94], [4.77, 2.34, 9.29], [3.97, 6.03, 9.86], [1.28, 5.36, 10.25], [2.56, 2.02, 10.44], [5.97, 6.26, 10.74], [5.7, 4.27, 10.95], [1.18, 3.4, 10.99], [4.4, 2.72, 11.21], [6.41, 1.86, 11.3], [2.67, 6.25, 11.48], [3.02, 4.14, 11.74], [4.26, 0.79, 11.97], [1.55, 0.07, 12.3], [0.88, 3.72, 12.97], [4.73, 3.01, 13.31], [2.52, 6.0, 13.54], [2.87, 3.9, 13.79], [2.6, 1.92, 14.02], [4.59, 1.08, 14.07], [1.28, 0.36, 14.27], [6.38, 5.86, 14.31], [6.11, 3.89, 14.54], [6.45, 1.78, 14.8], [4.24, 4.77, 15.03], [1.55, 4.06, 15.36], [4.32, 1.37, 16.04], [1.63, 0.65, 16.37], [5.96, 3.65, 16.6], [6.31, 1.54, 16.86], [2.6, 5.91, 17.09], [4.59, 5.07, 17.13], [1.28, 4.35, 17.33], [3.27, 3.51, 17.38], [3.0, 1.53, 17.61], [-0.09, 5.77, 17.86], [1.14, 2.42, 18.09], [4.99, 1.71, 18.43], [4.32, 5.36, 19.1], [1.63, 4.62, 19.45], [2.86, 1.29, 19.67], [6.3, 5.51, 19.92], [6.05, 3.55, 20.18], [1.48, 2.7, 20.21], [4.74, 1.99, 20.39], [0.16, 1.16, 20.42], [3.02, 5.51, 20.65], [3.35, 3.4, 20.93], [4.58, 0.09, 21.18], [5.0, 5.7, 21.54], [1.24, 2.89, 22.3], [5.11, 2.28, 22.52], [2.85, 5.21, 22.72], [3.18, 3.18, 22.96], [3.03, 1.19, 23.45], [4.97, 0.36, 23.26], [4.63, 5.87, 23.53], [0.18, 5.07, 23.61], [6.43, 2.96, 23.99], [0.28, 0.87, 24.19], [4.54, 3.93, 24.48], [1.94, 3.13, 24.79], [0.65, 8.49, 6.92], [4.29, 7.66, 7.22], [2.31, 10.73, 7.27], [2.43, 8.7, 7.69], [2.22, 6.48, 7.68], [0.83, 12.13, 7.93], [4.04, 11.41, 8.24], [6.0, 10.56, 7.97], [5.76, 8.53, 8.27], [6.11, 6.49, 8.7], [3.91, 9.5, 8.94], [1.33, 8.69, 9.29], [0.53, 12.38, 9.86], [4.39, 11.71, 10.25], [5.67, 8.36, 10.44], [2.53, 12.61, 10.74], [2.26, 10.62, 10.95], [4.28, 9.74, 10.99], [0.96, 9.07, 11.21], [2.97, 8.21, 11.3], [5.77, 12.59, 11.48], [6.12, 10.48, 11.74], [0.82, 7.13, 11.97], [4.66, 6.42, 12.3], [3.98, 10.06, 12.97], [1.29, 9.35, 13.31], [5.63, 12.35, 13.54], [5.97, 10.24, 13.79], [5.7, 8.26, 14.02], [1.15, 7.42, 14.07], [4.39, 6.7, 14.27], [2.94, 12.21, 14.31], [2.67, 10.23, 14.54], [3.01, 8.12, 14.8], [0.8, 11.12, 15.03], [4.66, 10.41, 15.36], [0.88, 7.71, 16.04], [4.73, 7.0, 16.37], [2.52, 9.99, 16.6], [2.87, 7.89, 16.86], [5.7, 12.25, 17.09], [1.15, 11.41, 17.13], [4.39, 10.69, 17.33], [-0.17, 9.85, 17.38], [6.11, 7.88, 17.61], [3.01, 12.11, 17.86], [4.24, 8.76, 18.09], [1.55, 8.05, 18.43], [0.88, 11.7, 19.1], [4.72, 10.99, 19.45], [5.95, 7.63, 19.67], [2.86, 11.88, 19.9], [2.59, 9.9, 20.16], [4.56, 9.05, 20.18], [1.28, 8.33, 20.36], [3.26, 7.49, 20.43], [6.09, 11.89, 20.64], [-0.1, 9.77, 20.9], [1.14, 6.39, 21.13], [1.55, 12.12, 21.46], [4.3, 9.31, 22.19], [1.58, 8.61, 22.45], [5.96, 11.6, 22.68], [6.27, 9.55, 22.9], [6.02, 7.52, 23.43], [1.51, 6.71, 23.16], [1.31, 12.21, 23.39], [3.29, 11.46, 23.45], [2.93, 9.47, 23.75], [3.28, 7.36, 24.04], [1.1, 10.39, 24.12], [4.82, 9.5, 24.69], [3.81, 4.38, 37.86], [4.6, 11.32, 37.88], [1.68, 10.07, 37.4], [6.11, 3.34, 37.64], [2.2, 2.72, 37.53], [4.14, 8.88, 37.44], [0.52, 7.53, 36.89], [5.22, 1.03, 36.91], [2.87, 0.16, 36.72], [4.94, 6.1, 36.37], [1.67, 5.13, 36.65], [0.06, 11.9, 36.5], [3.57, 10.57, 35.77], [0.79, 1.79, 35.65], [4.03, 2.97, 35.48], [5.88, 9.35, 35.43], [2.59, 8.14, 35.56], [6.35, 4.2, 35.25], [2.97, 5.64, 34.61], [1.54, 11.35, 34.57], [4.75, 12.53, 34.47], [0.51, 6.58, 34.38], [4.58, 7.38, 34.16], [2.7, 1.14, 34.2], [5.99, 2.45, 33.6], [1.3, 8.95, 33.55], [3.72, 9.76, 33.33], [1.71, 3.84, 33.22], [4.98, 4.93, 33.24], [6.16, 10.7, 33.14], [2.81, 12.11, 32.53], [5.85, 8.2, 32.23], [2.65, 7.02, 32.25], [0.8, 0.65, 32.23], [4.06, 1.86, 32.19], [0.35, 5.78, 31.92], [3.66, 4.33, 31.27], [4.77, 11.31, 31.24], [1.55, 10.17, 31.2], [6.13, 3.41, 31.09], [2.05, 2.6, 30.89], [3.91, 8.84, 30.87], [0.71, 7.51, 30.27], [5.37, 1.03, 30.27], [2.95, 0.23, 30.07], [4.96, 6.15, 29.93], [1.66, 5.02, 29.9], [0.18, 11.99, 29.87], [3.55, 10.52, 29.2], [0.75, 1.82, 28.92], [3.96, 3.01, 28.96], [5.89, 9.32, 28.92], [2.62, 8.11, 28.84], [6.23, 4.22, 28.56], [3.05, 5.56, 27.97], [1.63, 11.36, 27.97], [4.75, 12.52, 27.93], [0.53, 6.57, 27.81], [4.66, 7.37, 27.53], [2.77, 1.19, 27.63], [5.76, 2.41, 26.97], [1.35, 9.02, 26.82], [3.89, 9.75, 26.63], [1.6, 3.73, 26.72], [4.91, 4.83, 26.35], [6.19, 10.78, 26.72], [2.91, 12.25, 25.97], [5.91, 7.96, 25.49], [2.63, 7.04, 25.87], [0.75, 0.64, 26.06], [3.68, 2.11, 25.46], [0.56, 5.62, 25.35]], "relaxed_positions_A": [[4.09, 2.14, 6.92], [1.19, 1.32, 7.22], [5.75, 4.39, 7.27], [5.87, 2.36, 7.69], [5.66, 0.14, 7.68], [4.27, 5.79, 7.93], [0.93, 5.06, 8.24], [2.9, 4.21, 7.97], [2.66, 2.19, 8.27], [3.01, 0.14, 8.7], [0.81, 3.15, 8.94], [4.77, 2.34, 9.29], [3.97, 6.03, 9.86], [1.28, 5.36, 10.25], [2.56, 2.02, 10.44], [5.97, 6.26, 10.74], [5.7, 4.27, 10.95], [1.18, 3.4, 10.99], [4.4, 2.72, 11.21], [6.41, 1.86, 11.3], [2.67, 6.25, 11.48], [3.02, 4.14, 11.74], [4.26, 0.79, 11.97], [1.55, 0.07, 12.3], [0.88, 3.72, 12.97], [4.73, 3.01, 13.31], [2.52, 6.0, 13.54], [2.87, 3.9, 13.79], [2.6, 1.92, 14.02], [4.59, 1.08, 14.07], [1.28, 0.36, 14.27], [6.38, 5.86, 14.31], [6.11, 3.89, 14.54], [6.45, 1.78, 14.8], [4.24, 4.77, 15.03], [1.55, 4.06, 15.36], [4.32, 1.37, 16.04], [1.63, 0.65, 16.37], [5.96, 3.65, 16.6], [6.31, 1.54, 16.86], [2.6, 5.91, 17.09], [4.59, 5.07, 17.13], [1.28, 4.35, 17.33], [3.27, 3.51, 17.38], [3.0, 1.53, 17.61], [-0.09, 5.77, 17.86], [1.14, 2.42, 18.09], [4.99, 1.71, 18.43], [4.32, 5.36, 19.1], [1.63, 4.63, 19.44], [2.85, 1.3, 19.66], [6.3, 5.52, 19.92], [6.06, 3.56, 20.17], [1.48, 2.7, 20.23], [4.74, 2.0, 20.41], [0.17, 1.16, 20.42], [3.01, 5.51, 20.64], [3.35, 3.41, 20.91], [4.59, 0.09, 21.16], [5.0, 5.7, 21.53], [1.25, 2.86, 22.27], [5.11, 2.33, 22.5], [2.83, 5.22, 22.71], [3.17, 3.2, 22.95], [3.03, 1.22, 23.47], [4.96, 0.39, 23.26], [4.63, 5.88, 23.51], [0.14, 5.07, 23.58], [6.4, 2.93, 24.05], [0.28, 0.89, 24.18], [4.45, 3.96, 24.51], [1.9, 3.11, 24.8], [0.65, 8.49, 6.92], [4.29, 7.66, 7.22], [2.31, 10.73, 7.27], [2.43, 8.7, 7.69], [2.22, 6.48, 7.68], [0.83, 12.13, 7.93], [4.04, 11.41, 8.24], [6.0, 10.56, 7.97], [5.76, 8.53, 8.27], [6.11, 6.49, 8.7], [3.91, 9.5, 8.94], [1.33, 8.69, 9.29], [0.53, 12.38, 9.86], [4.39, 11.71, 10.25], [5.67, 8.36, 10.44], [2.53, 12.61, 10.74], [2.26, 10.62, 10.95], [4.28, 9.74, 10.99], [0.96, 9.07, 11.21], [2.97, 8.21, 11.3], [5.77, 12.59, 11.48], [6.12, 10.48, 11.74], [0.82, 7.13, 11.97], [4.66, 6.42, 12.3], [3.98, 10.06, 12.97], [1.29, 9.35, 13.31], [5.63, 12.35, 13.54], [5.97, 10.24, 13.79], [5.7, 8.26, 14.02], [1.15, 7.42, 14.07], [4.39, 6.7, 14.27], [2.94, 12.21, 14.31], [2.67, 10.23, 14.54], [3.01, 8.12, 14.8], [0.8, 11.12, 15.03], [4.66, 10.41, 15.36], [0.88, 7.71, 16.04], [4.73, 7.0, 16.37], [2.52, 9.99, 16.6], [2.87, 7.89, 16.86], [5.7, 12.25, 17.09], [1.15, 11.41, 17.13], [4.39, 10.69, 17.33], [-0.17, 9.85, 17.38], [6.11, 7.88, 17.61], [3.01, 12.11, 17.86], [4.24, 8.76, 18.09], [1.55, 8.05, 18.43], [0.88, 11.7, 19.1], [4.73, 10.99, 19.43], [5.95, 7.64, 19.67], [2.87, 11.89, 19.91], [2.59, 9.91, 20.16], [4.58, 9.06, 20.2], [1.27, 8.34, 20.39], [3.27, 7.49, 20.43], [6.1, 11.88, 20.65], [-0.09, 9.77, 20.91], [1.13, 6.39, 21.13], [1.56, 12.12, 21.46], [4.32, 9.29, 22.17], [1.6, 8.6, 22.47], [5.96, 11.62, 22.68], [6.29, 9.57, 22.95], [6.02, 7.52, 23.44], [1.52, 6.7, 23.17], [1.31, 12.25, 23.41], [3.31, 11.48, 23.42], [2.96, 9.5, 23.75], [3.3, 7.36, 24.04], [1.14, 10.43, 24.11], [4.85, 9.54, 24.66], [3.73, 4.34, 37.87], [4.53, 11.28, 37.89], [1.61, 10.02, 37.42], [6.04, 3.3, 37.66], [2.13, 2.67, 37.55], [4.07, 8.83, 37.46], [0.45, 7.48, 36.91], [5.15, 0.98, 36.93], [2.8, 0.12, 36.74], [4.86, 6.06, 36.39], [1.6, 5.09, 36.66], [-0.02, 11.86, 36.52], [3.49, 10.53, 35.79], [0.71, 1.74, 35.67], [3.96, 2.92, 35.5], [5.81, 9.3, 35.44], [2.52, 8.09, 35.57], [6.28, 4.16, 35.27], [2.9, 5.59, 34.63], [1.46, 11.31, 34.59], [4.68, 12.49, 34.49], [0.44, 6.54, 34.4], [4.5, 7.33, 34.17], [2.63, 1.09, 34.22], [5.92, 2.41, 33.61], [1.23, 8.9, 33.56], [3.65, 9.71, 33.35], [1.64, 3.79, 33.24], [4.9, 4.89, 33.26], [6.09, 10.65, 33.16], [2.74, 12.07, 32.55], [5.78, 8.15, 32.25], [2.57, 6.97, 32.27], [0.73, 0.61, 32.24], [3.98, 1.82, 32.21], [0.28, 5.73, 31.94], [3.58, 4.28, 31.29], [4.7, 11.26, 31.25], [1.48, 10.13, 31.21], [6.06, 3.36, 31.1], [1.97, 2.55, 30.9], [3.83, 8.8, 30.88], [0.65, 7.46, 30.29], [5.31, 1.0, 30.27], [2.87, 0.2, 30.08], [4.87, 6.11, 29.92], [1.59, 4.96, 29.91], [0.1, 11.97, 29.88], [3.47, 10.47, 29.23], [0.69, 1.8, 28.9], [3.87, 2.97, 28.96], [5.79, 9.26, 28.97], [2.53, 8.08, 28.85], [6.16, 4.18, 28.57], [2.98, 5.52, 27.98], [1.55, 11.31, 27.98], [4.66, 12.47, 27.94], [0.47, 6.53, 27.82], [4.58, 7.33, 27.57], [2.69, 1.13, 27.62], [5.69, 2.38, 26.95], [1.21, 8.97, 26.84], [3.77, 9.68, 26.64], [1.52, 3.73, 26.71], [4.88, 4.8, 26.33], [6.09, 10.68, 26.76], [2.76, 12.18, 25.95], [5.78, 7.92, 25.51], [2.57, 7.02, 25.88], [0.64, 0.52, 26.11], [3.64, 2.08, 25.43], [0.52, 5.62, 25.33]], "largest_force_eV_per_A": 0.063}, "run_times": ["structure search with the learned potential PET-MAD and D3 (216 atoms): 667 s on 16 vCPUs (Intel Xeon).", "r²SCAN+rVV10 potentials and edges of a bulk crystal in our DFT code (12 atoms): 6 s on 16 vCPUs (AMD EPYC).", "HSE06 band edges of a bulk crystal in our DFT code (12 atoms): 8 s on 16 vCPUs (AMD EPYC).", "r²SCAN+rVV10 relaxation of a slab in our DFT code, 7 runs (72 to 216 atoms): 105 to 1,344 s each on 16 vCPUs (Intel Xeon).", "r²SCAN+rVV10 single point of a slab in our DFT code, 3 runs (216 atoms): 510 to 843 s each on 60 vCPUs (Intel Xeon).", "r²SCAN+rVV10 single point of a slab in our DFT code, 4 runs (72 to 144 atoms): 114 to 183 s each on 16 vCPUs (Intel Xeon)."]}